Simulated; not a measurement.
{"material": "P4/mbm RbAlF₄(100) on P-3m1 HfS₂(0001)", "family": "junctions of semiconductors and insulators", "design": {"substrate": "HfS2", "film": "RbAlF4", "fit": 1}, "method": "One abrupt interface between two stoichiometric slabs in vacuum, at 0 K, with the film strained to the substrate. Indices are on the axes of each space group's standard setting. Each crystal was relaxed beforehand in r²SCAN+rVV10 in VASP. The learned potential PET-MAD ranked its faces and endings, and with D3 chose the arrangement, and but for magnetic metals and some other magnets set the film's thinning and inner displacements and each slab's far face, which DFT holds as they are. r²SCAN+rVV10 in our DFT code (PAW, 480 eV, dipole correction) relaxed up to 6 Å on each side of the interface, and the same atoms of each slab alone, for up to three pairs of endings. The values are those of the pair with the highest work of separation less the cost of its two cuts, which is the potential's less what the bare slabs gain in DFT. Band edges are those of the unstrained bulk crystals in HSE06, plus any spin–orbit shift from r²SCAN in VASP, lined up by the atoms' potentials in each slab's middle, and followed to the interface along any field there.", "check_against_measurements": {"summary": "The valence offsets were compared with published measurements on 103 pairs, whatever face was measured, and the conduction offsets on 40, many of them derived from measured gaps. They were 0.91 and 0.93 eV off (root mean square). Half of the valence offsets were within 0.38 eV, but 19 missed by over 1 eV, and the worst by 3.9 eV. Sorted afterwards, those with a face that is said to be made neutral by a partly filled plane, or with a warning of a field, did no better than predicting no change, and those with a gap of over 6 eV were about 1.2 eV off. The work and the dipole are unchecked. About a fifth of the library was added after this comparison: most of its magnets, ordered alloys and semimetals, every crystal of over 24 atoms, and those with Pr, Nd or a noble gas.", "properties": {"valence offset": {"bar": "missed, with a mean error in a change of 0.92 eV, against a bar of 0.35 and 1.76 for predicting no change", "least_change_taken_as_resolved": "0.95 eV"}, "conduction offset": {"bar": "missed, with a mean error in a change of 0.70 eV, against a bar of 0.35 and 1.42 for predicting no change", "least_change_taken_as_resolved": "0.95 eV"}}}, "warnings": ["Nothing tests how far the two crystals would react in time, or whether this interface could be grown. Other faces, endings or oxygen contents can give very different values."], "substrate": {"formula": "HfS2", "space_group": "P-3m1", "lattice_lengths_A": [3.63, 3.63, 5.885], "face": "(0001)", "cells_in_the_ending": 1, "outer_planes_before_relaxing": "S, Hf at 1.4 Å, S at 2.9 Å", "on_the_relaxed_bare_face": "each element's outermost atom lies at a depth of 0.0 Å for S and 1.4 Å for Hf", "hse06_gap_eV": 1.85, "r2scan_rvv10_gap_without_spin_orbit_coupling_eV": 1.33, "spin_orbit_coupling_included": true, "bare_ionisation_energy_eV": 6.81, "bare_electron_affinity_eV": 4.96}, "film": {"formula": "RbAlF4", "space_group": "P4/mbm", "lattice_lengths_A": [5.074, 5.074, 6.233], "face": "(100)", "cells_in_the_ending": 1, "outer_planes_before_relaxing": "F, RbAlF₂ at 1.0 Å, F at 2.0 Å, F at 2.5 Å", "on_the_relaxed_bare_face": "each element's outermost atom lies at a depth of 0.0 Å for F, 0.4 Å for Rb and 1.0 Å for Al", "note": "The lattice lengths are the unstrained crystal's, and the bare levels the strained film's.", "hse06_gap_eV": 9.66, "r2scan_rvv10_gap_without_spin_orbit_coupling_eV": 8.23, "spin_orbit_coupling_included": true, "bare_ionisation_energy_eV": 9.52, "bare_electron_affinity_eV": -0.14}, "fit": "3 cells of RbAlF₄(100) on 8 of HfS₂(0001), with [001] along [1-100], in 91.3 Å² and 240 atoms; the film is strained by +0.9% and −4.6% in the plane and +1.7% along its normal", "values": {"valence_offset_eV": -2.71, "conduction_offset_eV": 5.1, "work_of_separation_J_per_m2": 0.23, "shortest_distance_across_A": 3.15, "interface_dipole_eV": 0.0, "alignment": "straddling (type I), with the lower conduction edge in HfS₂ and the higher valence edge in HfS₂"}, "standard_errors": {}, "definitions": {"valence_offset_eV": "The film's valence edge less the substrate's.", "conduction_offset_eV": "The film's conduction edge less the substrate's.", "work_of_separation_J_per_m2": "The energy to part the interface into two relaxed slabs, with the film still strained.", "shortest_distance_across_A": "The shortest distance between an atom of the substrate and one of the film.", "interface_dipole_eV": "How far joining raises the film's levels against the substrate's, from where a common vacuum level puts them."}, "search": ["the learned potential PET-MAD, with D3's dispersion, relaxed 32 placings of 2 pairs of endings, and has a work of separation of 0.30 J/m² for this one", "HfS₂ ends, before relaxing and in one cell of its face, in S, Hf at 1.4 Å, S at 2.9 Å", "RbAlF₄ ends, before relaxing and in one cell of its face, in F, RbAlF₂ at 1.0 Å, F at 2.0 Å, F at 2.5 Å"], "other_endings": ["in the same DFT with RbAlF₄ ending in F, RbAlF₂ at 1.5 Å, F at 2.5 Å, which ranks 0.04 J/m² behind: valence offset −2.75 eV, conduction offset +5.06 eV, dipole −0.05 eV and work of separation 0.22 J/m², with a bare ionisation energy of 9.51 eV for RbAlF₄ and F–S nearest across (its joined cell's furthest atom, of F, moved 0.95 Å)"], "bonding": "shortest distance across 3.15 Å (F–S, the film's atom first); contacts within 1.17 times their covalent radii and 0.7 Å of both atoms' shortest: Rb–S 5.5 per nm² at 3.47–3.79 Å", "structure": {"cell_A": [[0.0, 6.287, 0.0], [-14.519, 0.0, 0.0], [0.0, 0.0, 57.6]], "symbols": "S Hf S S Hf S S Hf S S Hf S S Hf S S Hf S S Hf S S Hf S S Hf S S Hf S S Hf S S Hf S S Hf S S Hf S S Hf S S Hf S S Hf S S Hf S S Hf S S Hf S S Hf S S Hf S S Hf S S Hf S S Hf S S Hf S S Hf S S Hf S S Hf S S Hf S S Hf S S Hf S F Rb Al F F F F Rb Al F F F F Rb Al F F F F Rb Al F F F F Rb Al F F F F Rb Al F F F F Rb Al F F F F Rb Al F F F F Rb Al F F F F Rb Al F F F F Rb Al F F F F Rb Al F F F F Rb Al F F F F Rb Al F F F F Rb Al F F F F Rb Al F F F F Rb Al F F F F Rb Al F F F F Rb Al F F F F Rb Al F F F F Rb Al F F F F Rb Al F F F F Rb Al F F F F Rb Al F F F", "substrate_atoms": 96, "positions_from_the_learned_potential_A": [[-9.08, 1.04, 7.19], [-10.89, 6.27, 8.63], [-10.89, 2.09, 10.06], [-9.07, 1.05, 13.08], [-10.89, -0.0, 14.51], [-10.89, 2.1, 15.95], [-9.07, 1.05, 18.96], [-10.89, -0.0, 20.4], [-10.89, 2.1, 21.83], [-9.08, 1.06, 24.82], [-10.89, 0.01, 26.26], [-10.87, 2.1, 27.72], [-10.89, 4.18, 7.19], [-12.71, 3.13, 8.63], [-12.71, 5.23, 10.06], [-10.89, 4.19, 13.08], [-12.7, 3.14, 14.51], [-12.7, 5.24, 15.95], [-10.89, 4.19, 18.96], [-12.7, 3.14, 20.4], [-12.7, 5.24, 21.83], [-10.9, 4.19, 24.85], [-12.7, 3.15, 26.29], [-12.7, 5.25, 27.71], [-5.45, 1.04, 7.19], [-7.27, 6.27, 8.63], [-7.26, 2.09, 10.06], [-5.44, 1.05, 13.08], [-7.26, -0.0, 14.51], [-7.26, 2.1, 15.95], [-5.44, 1.05, 18.96], [-7.26, -0.0, 20.4], [-7.26, 2.1, 21.83], [-5.44, 1.07, 24.82], [-7.25, 0.01, 26.24], [-7.25, 2.11, 27.69], [-7.26, 4.18, 7.19], [-9.08, 3.13, 8.63], [-9.08, 5.23, 10.06], [-7.26, 4.19, 13.08], [-9.07, 3.14, 14.51], [-9.07, 5.24, 15.95], [-7.26, 4.19, 18.96], [-9.07, 3.14, 20.4], [-9.07, 5.24, 21.83], [-7.26, 4.19, 24.82], [-9.07, 3.15, 26.27], [-9.06, 5.25, 27.7], [-1.82, 1.04, 7.19], [-3.64, 6.27, 8.63], [-3.63, 2.09, 10.06], [-1.81, 1.05, 13.08], [-3.63, 6.29, 14.51], [-3.63, 2.1, 15.95], [-1.81, 1.05, 18.96], [-3.63, 6.29, 20.4], [-3.63, 2.1, 21.83], [-1.8, 1.08, 24.84], [-3.63, 0.01, 26.24], [-3.65, 2.11, 27.69], [-3.63, 4.18, 7.19], [-5.45, 3.13, 8.63], [-5.45, 5.23, 10.06], [-3.63, 4.19, 13.08], [-5.44, 3.14, 14.51], [-5.44, 5.24, 15.95], [-3.63, 4.19, 18.96], [-5.44, 3.14, 20.4], [-5.44, 5.24, 21.83], [-3.62, 4.2, 24.83], [-5.45, 3.16, 26.26], [-5.44, 5.26, 27.69], [-12.71, 1.04, 7.19], [-0.01, 6.27, 8.63], [-0.0, 2.09, 10.06], [-12.7, 1.05, 13.08], [0.0, 0.0, 14.51], [-0.0, 2.1, 15.95], [-12.7, 1.05, 18.96], [0.0, 0.0, 20.4], [-0.0, 2.1, 21.83], [-12.71, 1.07, 24.85], [-0.0, 0.01, 26.28], [-0.0, 2.11, 27.74], [-0.0, 4.18, 7.19], [-1.82, 3.13, 8.63], [-1.82, 5.23, 10.06], [-0.0, 4.19, 13.08], [-1.81, 3.14, 14.51], [-1.81, 5.24, 15.95], [-0.0, 4.19, 18.96], [-1.81, 3.14, 20.4], [-1.81, 5.24, 21.83], [-14.51, 4.2, 24.86], [-1.81, 3.16, 26.29], [-1.83, 5.27, 27.71], [-9.48, 3.83, 50.41], [-5.39, 0.64, 49.95], [-8.11, 3.79, 49.36], [-7.74, 5.46, 49.66], [-7.77, 2.13, 49.75], [-6.57, 3.75, 48.36], [-8.95, 3.75, 47.82], [-8.0, 0.63, 46.94], [-5.64, 3.77, 46.81], [-5.6, 2.01, 46.82], [-5.6, 5.53, 46.85], [-7.14, 3.78, 45.81], [-9.56, 3.78, 45.24], [-5.63, 0.63, 44.23], [-8.05, 3.78, 44.23], [-8.05, 5.55, 44.23], [-8.05, 2.01, 44.23], [-6.55, 3.78, 43.22], [-8.97, 3.78, 42.66], [-8.05, 0.64, 41.65], [-5.63, 3.78, 41.65], [-5.63, 2.01, 41.65], [-5.63, 5.55, 41.65], [-7.13, 3.78, 40.65], [-9.55, 3.78, 40.08], [-5.63, 0.63, 39.07], [-8.05, 3.78, 39.07], [-8.05, 5.55, 39.07], [-8.05, 2.01, 39.07], [-6.55, 3.78, 38.07], [-8.97, 3.78, 37.5], [-8.05, 0.64, 36.49], [-5.63, 3.78, 36.49], [-5.63, 2.01, 36.49], [-5.63, 5.55, 36.5], [-7.14, 3.77, 35.5], [-9.56, 3.83, 34.92], [-5.57, 0.77, 33.7], [-8.06, 3.8, 33.92], [-7.96, 5.56, 33.93], [-8.08, 2.04, 33.9], [-6.55, 3.74, 32.9], [-9.01, 3.89, 32.38], [-7.82, 0.44, 30.64], [-5.68, 3.82, 31.35], [-5.43, 2.18, 30.87], [-5.22, 5.49, 31.19], [-7.05, 4.04, 30.32], [-14.32, 3.83, 50.41], [-10.23, 0.64, 49.95], [-12.95, 3.79, 49.36], [-12.58, 5.46, 49.66], [-12.61, 2.13, 49.75], [-11.41, 3.75, 48.36], [-13.79, 3.75, 47.82], [-12.84, 0.63, 46.94], [-10.48, 3.77, 46.81], [-10.44, 2.01, 46.82], [-10.44, 5.53, 46.85], [-11.98, 3.78, 45.81], [-14.4, 3.78, 45.24], [-10.47, 0.63, 44.23], [-12.89, 3.78, 44.23], [-12.89, 5.55, 44.23], [-12.89, 2.01, 44.23], [-11.39, 3.78, 43.22], [-13.81, 3.78, 42.66], [-12.89, 0.64, 41.65], [-10.47, 3.78, 41.65], [-10.47, 2.01, 41.65], [-10.47, 5.55, 41.65], [-11.97, 3.78, 40.65], [-14.39, 3.78, 40.08], [-10.47, 0.63, 39.07], [-12.89, 3.78, 39.07], [-12.89, 5.55, 39.07], [-12.89, 2.01, 39.07], [-11.39, 3.78, 38.07], [-13.81, 3.78, 37.5], [-12.89, 0.64, 36.49], [-10.47, 3.78, 36.49], [-10.47, 2.01, 36.49], [-10.47, 5.55, 36.5], [-11.99, 3.73, 35.51], [-14.4, 3.79, 34.93], [-10.41, 0.61, 33.71], [-12.9, 3.78, 33.93], [-12.8, 5.54, 33.99], [-12.91, 2.03, 33.87], [-11.37, 3.77, 32.93], [-13.84, 3.93, 32.4], [-12.65, 0.66, 30.62], [-10.55, 3.69, 31.36], [-10.06, 2.04, 31.15], [-10.3, 5.32, 30.87], [-11.95, 3.47, 30.39], [-4.64, 3.83, 50.41], [-0.55, 0.64, 49.95], [-3.27, 3.79, 49.36], [-2.9, 5.46, 49.66], [-2.93, 2.13, 49.75], [-1.73, 3.75, 48.36], [-4.11, 3.75, 47.82], [-3.16, 0.63, 46.94], [-0.8, 3.77, 46.81], [-0.76, 2.01, 46.82], [-0.76, 5.53, 46.85], [-2.3, 3.78, 45.81], [-4.72, 3.78, 45.24], [-0.79, 0.63, 44.23], [-3.21, 3.78, 44.23], [-3.21, 5.55, 44.23], [-3.21, 2.01, 44.23], [-1.71, 3.78, 43.22], [-4.13, 3.78, 42.66], [-3.21, 0.64, 41.65], [-0.79, 3.78, 41.65], [-0.79, 2.01, 41.65], [-0.79, 5.55, 41.65], [-2.29, 3.78, 40.65], [-4.71, 3.78, 40.08], [-0.79, 0.63, 39.07], [-3.21, 3.78, 39.07], [-3.21, 5.55, 39.07], [-3.21, 2.01, 39.07], [-1.71, 3.78, 38.07], [-4.13, 3.78, 37.5], [-3.21, 0.64, 36.49], [-0.79, 3.78, 36.49], [-0.79, 2.01, 36.49], [-0.79, 5.55, 36.5], [-2.3, 3.83, 35.5], [-4.72, 3.73, 34.92], [-0.72, 0.51, 33.73], [-3.22, 3.77, 33.92], [-3.28, 5.53, 33.89], [-3.07, 2.01, 33.95], [-1.71, 3.88, 32.91], [-4.17, 3.62, 32.39], [-2.96, 0.76, 30.68], [-0.83, 3.73, 31.37], [-0.42, 2.05, 31.25], [-0.54, 5.35, 30.84], [-2.2, 3.52, 30.35]], "relaxed_positions_A": [[-9.08, 1.04, 7.19], [-10.89, 6.27, 8.63], [-10.89, 2.09, 10.06], [-9.07, 1.05, 13.08], [-10.89, 0.0, 14.51], [-10.89, 2.1, 15.95], [-9.07, 1.05, 18.96], [-10.89, 0.0, 20.4], [-10.89, 2.1, 21.83], [-9.07, 1.05, 24.84], [-10.88, 0.0, 26.28], [-10.87, 2.09, 27.74], [-10.89, 4.18, 7.19], [-12.71, 3.13, 8.63], [-12.71, 5.23, 10.06], [-10.89, 4.19, 13.08], [-12.7, 3.14, 14.51], [-12.7, 5.24, 15.95], [-10.89, 4.19, 18.96], [-12.7, 3.14, 20.4], [-12.7, 5.24, 21.83], [-10.89, 4.19, 24.86], [-12.69, 3.14, 26.32], [-12.69, 5.25, 27.74], [-5.45, 1.04, 7.19], [-7.27, 6.27, 8.63], [-7.26, 2.09, 10.06], [-5.44, 1.05, 13.08], [-7.26, 0.0, 14.51], [-7.26, 2.1, 15.95], [-5.44, 1.05, 18.96], [-7.26, 0.0, 20.4], [-7.26, 2.1, 21.83], [-5.44, 1.06, 24.83], [-7.25, 0.0, 26.26], [-7.25, 2.09, 27.71], [-7.26, 4.18, 7.19], [-9.08, 3.13, 8.63], [-9.08, 5.23, 10.06], [-7.26, 4.19, 13.08], [-9.07, 3.14, 14.51], [-9.07, 5.24, 15.95], [-7.26, 4.19, 18.96], [-9.07, 3.14, 20.4], [-9.07, 5.24, 21.83], [-7.26, 4.18, 24.84], [-9.07, 3.14, 26.29], [-9.06, 5.24, 27.72], [-1.82, 1.04, 7.19], [-3.64, 6.27, 8.63], [-3.63, 2.09, 10.06], [-1.81, 1.05, 13.08], [-3.63, 6.29, 14.51], [-3.63, 2.1, 15.95], [-1.81, 1.05, 18.96], [-3.63, 6.29, 20.4], [-3.63, 2.1, 21.83], [-1.8, 1.07, 24.85], [-3.62, 0.01, 26.26], [-3.64, 2.1, 27.72], [-3.63, 4.18, 7.19], [-5.45, 3.13, 8.63], [-5.45, 5.23, 10.06], [-3.63, 4.19, 13.08], [-5.44, 3.14, 14.51], [-5.44, 5.24, 15.95], [-3.63, 4.19, 18.96], [-5.44, 3.14, 20.4], [-5.44, 5.24, 21.83], [-3.61, 4.19, 24.85], [-5.44, 3.15, 26.28], [-5.44, 5.25, 27.71], [-12.71, 1.04, 7.19], [-0.01, 6.27, 8.63], [-0.0, 2.09, 10.06], [-12.7, 1.05, 13.08], [0.0, 0.0, 14.51], [0.0, 2.1, 15.95], [-12.7, 1.05, 18.96], [0.0, 0.0, 20.4], [0.0, 2.1, 21.83], [-12.7, 1.06, 24.86], [0.0, 0.01, 26.3], [0.01, 2.1, 27.76], [-0.0, 4.18, 7.19], [-1.82, 3.13, 8.63], [-1.82, 5.23, 10.06], [0.0, 4.19, 13.08], [-1.81, 3.14, 14.51], [-1.81, 5.24, 15.95], [0.0, 4.19, 18.96], [-1.81, 3.14, 20.4], [-1.81, 5.24, 21.83], [-14.51, 4.19, 24.88], [-1.81, 3.16, 26.32], [-1.82, 5.26, 27.73], [-9.49, 3.82, 50.35], [-5.39, 0.63, 49.89], [-8.11, 3.78, 49.3], [-7.75, 5.45, 49.6], [-7.77, 2.12, 49.69], [-6.58, 3.74, 48.3], [-8.96, 3.74, 47.76], [-8.0, 0.62, 46.88], [-5.64, 3.76, 46.75], [-5.61, 2.0, 46.76], [-5.6, 5.52, 46.79], [-7.15, 3.77, 45.75], [-9.57, 3.78, 45.18], [-5.64, 0.63, 44.17], [-8.05, 3.77, 44.17], [-8.05, 5.54, 44.17], [-8.05, 2.0, 44.17], [-6.55, 3.77, 43.16], [-8.97, 3.77, 42.6], [-8.05, 0.63, 41.59], [-5.63, 3.77, 41.59], [-5.63, 2.0, 41.59], [-5.63, 5.54, 41.59], [-7.14, 3.77, 40.59], [-9.56, 3.77, 40.02], [-5.64, 0.63, 39.01], [-8.05, 3.77, 39.01], [-8.05, 5.54, 39.01], [-8.05, 2.0, 39.01], [-6.55, 3.77, 38.01], [-8.97, 3.77, 37.44], [-8.05, 0.63, 36.43], [-5.63, 3.77, 36.43], [-5.63, 2.0, 36.43], [-5.63, 5.54, 36.44], [-7.15, 3.76, 35.44], [-9.56, 3.81, 34.86], [-5.58, 0.77, 33.74], [-8.07, 3.81, 33.87], [-7.97, 5.57, 33.88], [-8.07, 2.05, 33.8], [-6.53, 3.78, 32.88], [-9.0, 3.92, 32.31], [-7.85, 0.42, 30.81], [-5.68, 3.82, 31.34], [-5.46, 2.17, 30.9], [-5.25, 5.49, 31.16], [-7.05, 4.02, 30.3], [-14.33, 3.82, 50.35], [-10.23, 0.63, 49.89], [-12.95, 3.78, 49.3], [-12.59, 5.45, 49.6], [-12.61, 2.12, 49.69], [-11.42, 3.74, 48.3], [-13.8, 3.74, 47.76], [-12.84, 0.62, 46.88], [-10.48, 3.76, 46.75], [-10.45, 2.0, 46.76], [-10.44, 5.52, 46.79], [-11.99, 3.77, 45.75], [-14.41, 3.78, 45.18], [-10.47, 0.63, 44.17], [-12.89, 3.77, 44.17], [-12.89, 5.54, 44.17], [-12.89, 2.0, 44.17], [-11.39, 3.77, 43.16], [-13.81, 3.77, 42.6], [-12.89, 0.63, 41.59], [-10.47, 3.77, 41.59], [-10.47, 2.0, 41.59], [-10.47, 5.54, 41.59], [-11.98, 3.77, 40.59], [-14.4, 3.77, 40.02], [-10.47, 0.63, 39.01], [-12.89, 3.77, 39.01], [-12.89, 5.54, 39.01], [-12.89, 2.0, 39.01], [-11.39, 3.77, 38.01], [-13.81, 3.77, 37.44], [-12.89, 0.63, 36.43], [-10.47, 3.77, 36.43], [-10.47, 2.0, 36.43], [-10.47, 5.54, 36.44], [-11.99, 3.73, 35.45], [-14.41, 3.77, 34.86], [-10.42, 0.62, 33.77], [-12.9, 3.8, 33.88], [-12.82, 5.56, 33.95], [-12.88, 2.04, 33.76], [-11.36, 3.83, 32.9], [-13.82, 3.96, 32.33], [-12.67, 0.62, 30.81], [-10.54, 3.68, 31.35], [-10.08, 2.02, 31.19], [-10.31, 5.3, 30.79], [-11.95, 3.43, 30.38], [-4.65, 3.82, 50.35], [-0.55, 0.63, 49.89], [-3.27, 3.78, 49.3], [-2.91, 5.45, 49.6], [-2.93, 2.12, 49.69], [-1.74, 3.74, 48.3], [-4.12, 3.74, 47.76], [-3.16, 0.62, 46.88], [-0.81, 3.76, 46.75], [-0.77, 2.0, 46.76], [-0.76, 5.52, 46.79], [-2.31, 3.77, 45.75], [-4.73, 3.78, 45.18], [-0.8, 0.63, 44.17], [-3.21, 3.77, 44.17], [-3.21, 5.54, 44.17], [-3.21, 2.0, 44.17], [-1.71, 3.77, 43.16], [-4.13, 3.77, 42.6], [-3.21, 0.63, 41.59], [-0.79, 3.77, 41.59], [-0.79, 2.0, 41.59], [-0.79, 5.54, 41.59], [-2.3, 3.77, 40.59], [-4.72, 3.77, 40.02], [-0.8, 0.63, 39.01], [-3.21, 3.77, 39.01], [-3.21, 5.54, 39.01], [-3.21, 2.0, 39.01], [-1.71, 3.77, 38.01], [-4.13, 3.77, 37.44], [-3.21, 0.63, 36.43], [-0.79, 3.77, 36.43], [-0.79, 2.0, 36.43], [-0.79, 5.54, 36.44], [-2.31, 3.82, 35.44], [-4.72, 3.72, 34.86], [-0.74, 0.54, 33.77], [-3.22, 3.79, 33.87], [-3.29, 5.55, 33.84], [-3.07, 2.03, 33.85], [-1.7, 3.93, 32.87], [-4.14, 3.65, 32.32], [-2.98, 0.77, 30.86], [-0.83, 3.74, 31.35], [-0.44, 2.05, 31.3], [-0.56, 5.36, 30.8], [-2.18, 3.5, 30.31]], "largest_force_eV_per_A": 0.021}, "run_times": ["structure search with the learned potential PET-MAD and D3 (240 atoms): 905 s on 16 vCPUs (AMD EPYC).", "r²SCAN+rVV10 potentials and edges of a bulk crystal in our DFT code, 2 runs (3 to 12 atoms): 5 to 7 s each on 16 vCPUs (AMD EPYC).", "HSE06 band edges of a bulk crystal in our DFT code, 2 runs (3 to 12 atoms): 8 to 9 s each on 16 vCPUs (AMD EPYC).", "r²SCAN+rVV10 relaxation of a slab in our DFT code, 5 runs (96 to 240 atoms): 61 to 2,549 s each on 16 vCPUs (AMD EPYC, Intel Xeon).", "r²SCAN+rVV10 single point of a slab in our DFT code, 5 runs (96 to 240 atoms): 47 to 536 s each on 16 vCPUs (AMD EPYC)."]}